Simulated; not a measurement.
{"property": "binding of a point defect to a dislocation", "host": "Au", "host_structure": "fcc", "dislocation": "1/2⟨110⟩ edge dislocation", "burgers_vector": "1/2⟨110⟩, 2.89 Å long", "line": "⟨112⟩", "glide_plane": "{111}", "defect": "interstitial Au", "series": ["Interstitials at the 1/2⟨110⟩ edge dislocation in Au, by defect", "Interstitial Au at the dislocations of Au, by dislocation", "Interstitial Au at the 1/2⟨110⟩ edge dislocation in fcc elements, by host"], "definition": "The defect's energy in the perfect crystal less that at its best place found at the core, each over the same cell without it, so that a positive value means attraction. The defect is defined by the atoms added and removed, and may take any shape.", "cell": "A periodic cell of 744 atoms, 10.0 Å long along the line, has two straight dislocations of opposite sign. Each lies 26 Å from the nearest other, and the cell was strained to cancel its mean normal stresses across the line, which leaves shear stresses of up to 0.5 GPa. Like dislocations repeat every 45 Å on a glide plane, which makes a split or spread core narrower than a lone one. One dislocation takes the defect.", "method": "Plane-wave PAW DFT in our DFT code, at 0 K, with no vibrations or spin–orbit coupling. Every run has a cutoff of 330 eV (the middle of its fade, and below the program's default for many elements), with our DFT code's larger frozen core for Au, and Gaussian smearing of 0.25 eV. PBEsol relaxed the structures, at its own lattice. The values in r²SCAN and RPBE are single points on those, scaled to each one's own volume. Each supercell's energy follows our DFT code's search for lower electronic states, magnetic ones included. The reference is a perfect supercell of 288 atoms with the same length along the line. Forces are under 0.02 eV/Å, with the atoms over 12 Å across the line from the defect held, on a 1×1×2 k-mesh that is shifted by a quarter step. Half-shifted meshes of 2×2×6 and 3×3×6 in the two cells, run from the same moments with no new search, change PBEsol's binding by +0.13 eV, which is added to each method's value. They also decide between places within 0.08 eV.", "search": "At the core the learned potential PET-MAD made 80 relaxations, from unlike hollows and other places and from random leaps. DFT relaxed 4 structures: the lowest of those. The perfect crystal was searched likewise, with 3 in DFT.", "known_errors": "This kind of calculation narrowly missed its check against measurements. r²SCAN gave 9 of 13 bindings within a factor of 1.5 (median error 18%), while H in Al, N in Fe, O in Ta and Ag in Al were 36 to 70% too weak. Differences between like cases had 13 of 16 signs right, but a median error of 53%, where 50% was allowed. That covers only the hosts Al, Fe, Ni, Cu, Ag, Ta and W. In a test with embedded-atom potentials, this cell bound a vacancy 16% more strongly in Al and 26% more strongly in Cu than a cell over twice as wide. In 5 DFT repeats, a line at least half as long again changed the binding by 0.015 eV (3%) on average. In 11 random cases, a search twice as wide and from another seed changed none by over 0.03 eV (3%). On nine bindings in Al, Cu, Mo and W, eight of them in smaller cells, r²SCAN in VASP differed by 0.012 eV (2%) on average, and by at most 0.035 eV (9%). On 27 in Al, Nb and Ta it differed by 0.029 eV (4%) on average, and most for Fe, whose moments differed too: by 0.12 eV (14%) in Ta, and by 0.23 eV in Nb, where our DFT code found no binding. In 58 tests of r²SCAN, PBEsol and RPBE on small cells, these settings gave forces within 0.5% of those at 600 eV with the default cores.", "doubts": ["Some of these results are doubtful; see the notes after them."], "binding_energy_eV": {"PBEsol": 2.19, "r²SCAN": 1.92, "RPBE": 1.74}, "agreement": "All find attraction. They span 0.45 eV, or 23% of their mean size.", "by_place": {"about": "PBEsol's binding at each unlike place that it relaxed, on the relaxations' mesh, plus the finer meshes' change of the best place's binding. So the other rows can be 0.1 eV off.", "columns": ["x from the core's middle (Å)", "y", "the clean site's volume (% over the crystal's)", "nearest atoms", "binding (eV)"], "rows": [[-2.7, 1.5, 3.4, "6 Au at 1.56–2.74 Å from the defect's middle", 2.19], [-2.8, 1.5, 3.2, "7 Au at 1.46–3.20 Å from the defect's middle", 2.19], [3.7, 1.5, 3.3, "a central Au with 8 Au at 2.59–2.85 Å", 2.18]]}, "structures_in_PBEsol": {"about": "Of the main states. Atoms are given in Å from the middle of the defect, with z along the line, and at the core y normal to {111}. The crystal's nearest neighbours are 2.89 Å apart. An interstitial's clean site is the six nearest atoms of the clean cell.", "clean_core": {"atoms_unlike_the_crystal's_by_common_neighbour_analysis_in_5.00_ang_of_line": {"hcp": 10, "other": 9}}, "at_the_core": {"ang_from_the_core's_middle": 3.1, "side": "away from the extra half-plane (stretched)", "clean_site's_Voronoi_volume_percent_over_the_crystal's": 3.4, "nearest_atoms": "6 Au at 1.56–2.74 Å from the defect's middle", "host_atoms_that_moved_over_0.3_bonds": 4, "moment_added_to_the_cell_muB": 0.0, "atoms": ["Au 1.52 0.03 0.35", "Au -1.02 0.00 1.38", "Au 0.16 0.00 -1.87", "Au -0.40 2.25 -0.18", "Au 0.01 -2.40 0.41", "Au -2.49 0.03 -1.14", "Au 1.08 2.09 2.39", "Au -1.39 -2.39 -2.06", "Au 1.40 -2.44 -2.09", "Au -2.77 -2.33 0.50", "Au 2.81 2.38 0.03", "Au 2.78 -2.42 0.44", "Au 1.25 2.37 -2.62", "Au -1.96 2.40 2.33", "Au 3.06 0.02 2.46", "Au 1.37 -2.30 2.90", "Au -1.38 -2.36 2.96", "Au -1.93 2.32 -2.69", "Au 2.75 0.02 -2.99", "Au -3.94 0.10 1.32", "Au -1.23 -0.02 -4.08", "Au -3.49 2.44 -0.18", "Au 4.26 0.03 -0.52"]}, "in_the_perfect_crystal": {"nearest_atoms": "8 Au at 0.82–2.87 Å from the defect's middle", "host_atoms_that_moved_over_0.3_bonds": 2, "moment_added_to_the_cell_muB": 0.0, "atoms": ["Au -0.41 0.66 0.24", "Au 0.86 -1.39 -0.51", "Au 1.62 -0.40 2.20", "Au -1.12 -0.42 -2.49", "Au 1.84 2.08 0.63", "Au -2.80 -0.51 -0.07", "Au 0.34 2.05 -1.95", "Au -1.29 -0.50 2.51", "Au 0.17 -2.88 1.64", "Au -1.32 -2.90 -0.93", "Au 3.31 -0.32 -0.23", "Au -1.68 2.72 0.99", "Au 1.80 -0.33 -2.81", "Au -2.57 1.93 -1.67", "Au 0.19 1.94 3.06", "Au -2.67 -2.82 1.59", "Au 3.18 1.99 -1.89", "Au 2.13 -3.45 -1.25"]}}, "notes_on_the_results": {"doubts": ["A self-interstitial's strain reaches much farther than those of the solutes on which the cells were tested. A dislocation with an edge component can absorb it as a step of climb, so the value is for one in each cell's length of line."]}, "run_times": ["PBEsol relaxation of the host alone in the dipole's cell, with a search for lower electronic states, in our DFT code (744 atoms): 308 s on one H100.", "a search of a defect's sites and shapes, with the learned potential PET-MAD, 2 runs (288 to 744 atoms): 428 to 1,166 s each on 16 vCPUs (AMD EPYC).", "PBEsol relaxation of the defect in the dipole's cell, with a search for lower electronic states, in our DFT code, 4 runs (745 atoms): 235 to 270 s each on one H100.", "PBEsol single point of the host alone in the dipole's cell, on a finer mesh, in our DFT code (744 atoms): 249 s on one H100.", "PBEsol single point of the defect in the dipole's cell, on a finer mesh, in our DFT code, 3 runs (745 atoms): 151 to 249 s each on one H100.", "r²SCAN single point of the defect in the dipole's cell, with a search for lower electronic states, in our DFT code (745 atoms): 331 s on one H100.", "r²SCAN single point of the host alone in the dipole's cell, with a search for lower electronic states, in our DFT code (744 atoms): 338 s on one H100.", "RPBE single point of the defect in the dipole's cell, with a search for lower electronic states, in our DFT code (745 atoms): 201 s on one H100.", "RPBE single point of the host alone in the dipole's cell, with a search for lower electronic states, in our DFT code (744 atoms): 200 s on one H100.", "PBEsol relaxation of the host alone in the perfect supercell, with a search for lower electronic states, in our DFT code (288 atoms): 30 s on one H100.", "PBEsol relaxation of the defect in the perfect supercell, with a search for lower electronic states, in our DFT code, 3 runs (289 atoms): 39 to 44 s each on one H100.", "PBEsol single point of the host alone in the perfect supercell, on a finer mesh, in our DFT code (288 atoms): 30 s on one H100.", "PBEsol single point of the defect in the perfect supercell, on a finer mesh, in our DFT code, 2 runs (289 atoms): 31 s each on one H100.", "r²SCAN single point of the defect in the perfect supercell, with a search for lower electronic states, in our DFT code (289 atoms): 42 s on one H100.", "r²SCAN single point of the host alone in the perfect supercell, with a search for lower electronic states, in our DFT code (288 atoms): 42 s on one H100.", "RPBE single point of the defect in the perfect supercell, with a search for lower electronic states, in our DFT code (289 atoms): 30 s on one H100.", "RPBE single point of the host alone in the perfect supercell, with a search for lower electronic states, in our DFT code (288 atoms): 31 s on one H100."]}